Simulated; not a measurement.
{"material": "P6₃/mmc AgCoO₂(0001) on Cm ScAl₃N₄(010) [wurtzite (11-20)]", "family": "junctions of semiconductors and insulators", "design": {"substrate": "ScAl3N4", "film": "AgCoO2", "fit": 1}, "method": "One abrupt interface between two stoichiometric slabs in vacuum, at 0 K, with the film strained to the substrate. Indices are on the axes of each space group's standard setting. Each crystal was relaxed beforehand in r²SCAN+rVV10 in VASP. The learned potential PET-MAD ranked its faces and endings, and with D3 chose the arrangement, and but for magnetic metals and some other magnets set the film's thinning and inner displacements and each slab's far face, which DFT holds as they are. r²SCAN+rVV10 in our DFT code (PAW, 480 eV, dipole correction) relaxed up to 6 Å on each side of the interface, and the same atoms of each slab alone, for up to three pairs of endings. The values are those of the pair with the highest work of separation less the cost of its two cuts, which is the potential's less what the bare slabs gain in DFT. That pair's bare film is then compared, by its shape, with a table, made once beforehand, of the substrates that this library's calculations relaxed for the same cut of its face. Here the most like of them lies clearly above the lowest in a cell that tiles this one, of those with no more paired anions. So the film is also started from that lowest slab, strained to fit, and relaxed and run in the same way as the search's. It ends 0.11 J/m² lower, so the work of separation, the film's bare levels and the dipole are that film's. The field that carries the film's band edges to the interface in the joined cell is still fitted with the search's own film. Band edges are those of the unstrained bulk crystals in HSE06, plus any spin–orbit shift, lined up by the atoms' potentials in each slab's middle, and followed to the interface along any field there. The spin–orbit shifts of AgCoO₂ are from r²SCAN in VASP.", "check_against_measurements": {"summary": "The valence offsets were compared with published measurements on 103 pairs, whatever face was measured, and the conduction offsets on 40, many of them derived from measured gaps. They were 0.91 and 0.93 eV off (root mean square). Half of the valence offsets were within 0.38 eV, but 19 missed by over 1 eV, and the worst by 3.9 eV. Sorted afterwards, those with a face that is said to be made neutral by a partly filled plane, or with a warning of a field, did no better than predicting no change, and those with a gap of over 6 eV were about 1.2 eV off. The work and the dipole are unchecked. About a fifth of the library was added after this comparison: most of its magnets, ordered alloys and semimetals, every crystal of over 24 atoms, and those with Pr, Nd or a noble gas.", "properties": {"valence offset": {"bar": "missed, with a mean error in a change of 0.92 eV, against a bar of 0.35 and 1.76 for predicting no change", "least_change_taken_as_resolved": "0.95 eV"}, "conduction offset": {"bar": "missed, with a mean error in a change of 0.70 eV, against a bar of 0.35 and 1.42 for predicting no change", "least_change_taken_as_resolved": "0.95 eV"}}}, "known_limit": "Our DFT code often warns that a k-mesh, which is shifted off Γ, lacks the crystal's symmetry. For 107 bulk crystals with that warning, the HSE06 gaps were within 0.1 eV of VASP's. Its effect on the slabs is untested.", "warnings": ["ScAl₃N₄ is a small ordered cell, which stands for a crystal whose mixed atoms are usually disordered. Its gap and band edges may differ from a random one's by a few tenths of an eV.", "Nothing tests how far the two crystals would react in time, or whether this interface could be grown. Other faces, endings or oxygen contents can give very different values."], "caution": "Some of these results are doubtful; see the notes after them.", "substrate": {"formula": "ScAl3N4", "space_group": "Cm", "lattice_lengths_A": [11.554, 3.202, 5.592], "face": "(010)", "cells_in_the_ending": 1, "outer_planes_before_relaxing": "ScAl₃N₄, ScAl₃N₄ at 1.6 Å", "on_the_relaxed_bare_face": "each element's outermost atom lies at a depth of 0.0 Å for Sc, 0.1 Å for N and 0.4 Å for Al", "hse06_gap_eV": 5.04, "r2scan_rvv10_gap_without_spin_orbit_coupling_eV": 4.23, "spin_orbit_coupling_included": false, "bare_ionisation_energy_eV": 6.02, "bare_electron_affinity_eV": 0.98}, "film": {"formula": "AgCoO2", "space_group": "P6_3/mmc", "lattice_lengths_A": [2.853, 2.853, 12.242], "face": "(0001)", "cells_in_the_ending": 2, "outer_planes_before_relaxing": "Ag, O₂ at 2.1 Å", "on_the_relaxed_bare_face": "each element's outermost atom lies at a depth of 0.0 Å for Ag, 1.8 Å for O and 2.7 Å for Co", "note": "The lattice lengths are the unstrained crystal's, and the bare levels the strained film's.", "hse06_gap_eV": 2.75, "r2scan_rvv10_gap_without_spin_orbit_coupling_eV": 1.12, "spin_orbit_coupling_included": true, "bare_ionisation_energy_eV": 6.19, "bare_electron_affinity_eV": 3.44}, "fit": "8 cells of AgCoO₂(0001) on 1 of ScAl₃N₄(010), with [1-210] along [001], in 56.5 Å² and 224 atoms; the film is strained by +2.3% and −2.0% in the plane and +0.2% along its normal", "values": {"valence_offset_eV": 1.72, "conduction_offset_eV": -0.57, "work_of_separation_J_per_m2": 1.94, "shortest_distance_across_A": 2.06, "interface_dipole_eV": 1.89, "alignment": "straddling (type I), with the lower conduction edge in AgCoO₂ and the higher valence edge in AgCoO₂"}, "standard_errors": {}, "definitions": {"valence_offset_eV": "The film's valence edge less the substrate's.", "conduction_offset_eV": "The film's conduction edge less the substrate's.", "work_of_separation_J_per_m2": "The energy to part the interface into two relaxed slabs, with the film still strained.", "shortest_distance_across_A": "The shortest distance between an atom of the substrate and one of the film.", "interface_dipole_eV": "How far joining raises the film's levels against the substrate's, from where a common vacuum level puts them."}, "search": ["the learned potential PET-MAD, with D3's dispersion, relaxed 32 placings, and has a work of separation of 2.01 J/m² for this one, against its own bare slabs", "ScAl₃N₄ ends, before relaxing and in one cell of its face, in ScAl₃N₄, ScAl₃N₄ at 1.6 Å", "AgCoO₂(0001) is made neutral by a partly filled outer plane, and ends, before relaxing and in 2 cells of its face, in Ag, O₂ at 2.1 Å", "ScAl₃N₄'s indices are on its ordered cell's axes, and its (010) is the (11-20) face of its parent wurtzite"], "other_endings": [], "bonding": "shortest distance across 2.06 Å (Ag–N, the film's atom first); contacts within 1.17 times their covalent radii and 0.7 Å of both atoms' shortest: Ag–N 7.1 per nm² at 2.06–2.16 Å, Ag–Al 3.5 per nm² at 2.70–2.74 Å", "structure": {"cell_A": [[5.592, 0.0, 0.0], [0.0, 10.111, 0.0], [0.0, 0.0, 57.6]], "symbols": "Sc Al Al Al N N N N Sc Al Al Al N N N N Sc Al Al Al N N N N Sc Al Al Al N N N N Sc Al Al Al N N N N Sc Al Al Al N N N N Sc Al Al Al N N N N Sc Al Al Al N N N N Sc Al Al Al N N N N Sc Al Al Al N N N N Sc Al Al Al N N N N Sc Al Al Al N N N N Ag O O Co Co O O Ag Ag O O Co Co O O Ag Ag O O Co Co O O Ag Ag O O Co Co O O Ag Ag O O Co Co O O Ag Ag O O Co Co O O Ag Ag O O Co Co O O Ag Ag O O Co Co O O Ag Ag O O Co Co O O Ag Ag O O Co Co O O Ag Ag O O Co Co O O Ag Ag O O Co Co O O Ag Ag O O Co Co O O Ag Ag O O Co Co O O Ag Ag O O Co Co O O Ag Ag O O Co Co O O Ag", "substrate_atoms": 96, "positions_from_the_learned_potential_A": [[2.72, 4.99, 7.24], [4.48, 2.71, 7.81], [3.01, 0.13, 7.69], [4.41, 7.66, 7.72], [4.64, 4.47, 7.52], [2.86, 1.93, 7.6], [4.55, 9.41, 7.32], [2.78, 6.93, 7.6], [0.03, 10.06, 8.91], [1.87, 7.6, 9.05], [5.57, 5.1, 9.01], [1.83, 2.55, 9.06], [2.0, 9.51, 9.05], [0.0, 7.06, 9.07], [1.73, 4.41, 8.93], [0.01, 2.03, 9.11], [2.77, 5.04, 10.59], [4.69, 2.62, 10.7], [2.84, 0.04, 10.66], [4.64, 7.6, 10.68], [4.78, 4.52, 10.65], [2.82, 2.01, 10.66], [4.58, 9.48, 10.59], [2.78, 7.12, 10.68], [0.0, 10.11, 12.24], [1.91, 7.68, 12.24], [0.04, 5.11, 12.24], [1.86, 2.54, 12.24], [2.0, 9.58, 12.24], [0.04, 7.07, 12.24], [1.76, 4.41, 12.24], [0.0, 2.08, 12.24], [2.8, 5.05, 13.84], [4.7, 2.63, 13.84], [2.83, 0.05, 13.84], [4.66, 7.6, 13.84], [4.79, 4.53, 13.84], [2.84, 2.01, 13.84], [4.55, 9.47, 13.84], [2.8, 7.13, 13.84], [0.0, 10.11, 15.44], [1.91, 7.68, 15.44], [0.04, 5.11, 15.44], [1.86, 2.54, 15.44], [2.0, 9.58, 15.44], [0.04, 7.07, 15.44], [1.76, 4.41, 15.44], [0.0, 2.08, 15.44], [2.8, 5.05, 17.05], [4.7, 2.63, 17.05], [2.83, 0.05, 17.05], [4.66, 7.6, 17.05], [4.79, 4.53, 17.05], [2.84, 2.01, 17.05], [4.55, 9.47, 17.05], [2.8, 7.13, 17.05], [0.0, 10.11, 18.65], [1.91, 7.68, 18.65], [0.04, 5.11, 18.65], [1.86, 2.54, 18.65], [2.0, 9.58, 18.65], [0.04, 7.07, 18.65], [1.76, 4.41, 18.65], [0.0, 2.08, 18.65], [2.8, 5.05, 20.25], [4.69, 2.61, 20.22], [2.84, 0.05, 20.24], [4.65, 7.62, 20.22], [4.79, 4.52, 20.24], [2.83, 2.01, 20.24], [4.57, 9.48, 20.29], [2.8, 7.12, 20.23], [5.59, 10.08, 21.93], [1.9, 7.67, 21.78], [0.03, 5.11, 21.81], [1.83, 2.54, 21.79], [2.0, 9.57, 21.84], [0.03, 7.08, 21.83], [1.76, 4.42, 21.89], [5.58, 2.04, 21.8], [2.8, 5.04, 23.51], [4.66, 2.57, 23.36], [2.8, 0.03, 23.44], [4.63, 7.62, 23.42], [4.76, 4.46, 23.39], [2.81, 1.98, 23.4], [4.55, 9.49, 23.64], [2.81, 7.11, 23.39], [5.43, 0.01, 25.38], [1.77, 7.7, 24.8], [0.09, 5.08, 24.85], [1.74, 2.52, 24.84], [1.79, 9.54, 24.94], [0.08, 6.92, 24.85], [1.73, 4.32, 25.12], [5.58, 1.97, 24.87], [1.53, 2.01, 50.36], [0.27, 1.25, 48.64], [3.02, 1.22, 48.68], [1.64, 0.38, 47.69], [4.44, 0.38, 47.74], [3.06, 9.63, 46.76], [4.43, 2.04, 46.78], [3.04, 9.63, 44.67], [4.44, 2.05, 44.67], [3.04, 9.62, 42.56], [4.44, 2.04, 42.56], [1.65, 0.37, 41.6], [4.44, 0.37, 41.6], [0.25, 1.23, 40.64], [3.04, 1.23, 40.64], [0.25, 1.22, 38.53], [3.04, 1.22, 38.53], [0.25, 1.23, 36.43], [3.04, 1.23, 36.43], [1.65, 0.37, 35.47], [4.44, 0.37, 35.47], [3.04, 9.62, 34.51], [4.44, 2.04, 34.51], [3.04, 9.63, 32.4], [4.44, 2.05, 32.4], [3.05, 9.64, 30.3], [4.43, 2.04, 30.29], [1.63, 0.38, 29.36], [4.45, 0.39, 29.34], [0.24, 1.23, 28.37], [3.05, 1.25, 28.4], [2.55, 0.43, 26.6], [2.93, 9.6, 50.36], [1.67, 8.83, 48.64], [4.42, 8.8, 48.68], [3.04, 7.96, 47.69], [0.25, 7.96, 47.74], [4.45, 7.11, 46.76], [0.24, 9.62, 46.78], [4.44, 7.1, 44.67], [0.25, 9.63, 44.67], [4.44, 7.1, 42.56], [0.25, 9.62, 42.56], [3.04, 7.95, 41.6], [0.25, 7.95, 41.6], [1.65, 8.81, 40.64], [4.44, 8.81, 40.64], [1.65, 8.81, 38.53], [4.44, 8.81, 38.53], [1.65, 8.81, 36.43], [4.44, 8.81, 36.43], [3.04, 7.95, 35.47], [0.25, 7.95, 35.47], [4.44, 7.1, 34.51], [0.25, 9.62, 34.51], [4.44, 7.1, 32.4], [0.25, 9.63, 32.4], [4.43, 7.11, 30.31], [0.23, 9.65, 30.3], [3.02, 7.99, 29.36], [0.25, 7.97, 29.36], [1.64, 8.83, 28.41], [4.42, 8.8, 28.38], [4.74, 7.61, 26.64], [4.33, 7.07, 50.36], [3.07, 6.31, 48.64], [0.22, 6.27, 48.68], [4.44, 5.43, 47.69], [1.65, 5.43, 47.74], [0.26, 4.58, 46.76], [1.63, 7.09, 46.78], [0.25, 4.58, 44.67], [1.65, 7.1, 44.67], [0.25, 4.57, 42.56], [1.65, 7.1, 42.56], [4.44, 5.43, 41.6], [1.65, 5.43, 41.6], [3.04, 6.29, 40.64], [0.25, 6.29, 40.64], [3.04, 6.28, 38.53], [0.25, 6.28, 38.53], [3.04, 6.29, 36.43], [0.25, 6.29, 36.43], [4.44, 5.43, 35.47], [1.65, 5.43, 35.47], [0.25, 4.57, 34.51], [1.65, 7.1, 34.51], [0.25, 4.58, 32.4], [1.65, 7.1, 32.4], [0.24, 4.58, 30.31], [1.65, 7.13, 30.31], [4.45, 5.45, 29.37], [1.64, 5.44, 29.38], [3.06, 6.31, 28.43], [0.24, 6.29, 28.43], [2.6, 5.45, 26.63], [0.13, 4.54, 50.36], [4.47, 3.78, 48.64], [1.62, 3.75, 48.68], [0.24, 2.9, 47.69], [3.04, 2.91, 47.74], [1.66, 2.05, 46.76], [3.03, 4.57, 46.78], [1.65, 2.05, 44.67], [3.04, 4.58, 44.67], [1.65, 2.04, 42.56], [3.04, 4.57, 42.56], [0.25, 2.9, 41.6], [3.04, 2.9, 41.6], [4.44, 3.76, 40.64], [1.65, 3.76, 40.64], [4.44, 3.75, 38.53], [1.65, 3.75, 38.53], [4.44, 3.76, 36.43], [1.65, 3.76, 36.43], [0.25, 2.9, 35.47], [3.04, 2.9, 35.47], [1.65, 2.04, 34.51], [3.04, 4.57, 34.51], [1.65, 2.05, 32.4], [3.04, 4.58, 32.4], [1.64, 2.06, 30.3], [3.05, 4.57, 30.31], [0.25, 2.91, 29.35], [3.02, 2.93, 29.35], [4.42, 3.78, 28.41], [1.64, 3.78, 28.42], [4.86, 3.05, 26.55]], "relaxed_positions_A": [[2.72, 4.99, 7.24], [4.48, 2.71, 7.81], [3.01, 0.13, 7.69], [4.41, 7.66, 7.72], [4.64, 4.47, 7.52], [2.86, 1.93, 7.6], [4.55, 9.41, 7.32], [2.78, 6.93, 7.6], [0.03, 10.06, 8.91], [1.87, 7.6, 9.05], [5.57, 5.1, 9.01], [1.83, 2.55, 9.06], [2.0, 9.51, 9.05], [0.0, 7.06, 9.07], [1.73, 4.41, 8.93], [0.01, 2.03, 9.11], [2.77, 5.04, 10.59], [4.69, 2.62, 10.7], [2.84, 0.04, 10.66], [4.64, 7.6, 10.68], [4.78, 4.52, 10.65], [2.82, 2.01, 10.66], [4.58, 9.48, 10.59], [2.78, 7.12, 10.68], [0.0, 10.11, 12.24], [1.91, 7.68, 12.24], [0.04, 5.11, 12.24], [1.86, 2.54, 12.24], [2.0, 9.58, 12.24], [0.04, 7.07, 12.24], [1.76, 4.41, 12.24], [0.0, 2.08, 12.24], [2.8, 5.05, 13.84], [4.7, 2.63, 13.84], [2.83, 0.05, 13.84], [4.66, 7.6, 13.84], [4.79, 4.53, 13.84], [2.84, 2.01, 13.84], [4.55, 9.47, 13.84], [2.8, 7.13, 13.84], [0.0, 10.11, 15.44], [1.91, 7.68, 15.44], [0.04, 5.11, 15.44], [1.86, 2.54, 15.44], [2.0, 9.58, 15.44], [0.04, 7.07, 15.44], [1.76, 4.41, 15.44], [0.0, 2.08, 15.44], [2.8, 5.05, 17.05], [4.7, 2.63, 17.05], [2.83, 0.05, 17.05], [4.66, 7.6, 17.05], [4.79, 4.53, 17.05], [2.84, 2.01, 17.05], [4.55, 9.47, 17.05], [2.8, 7.13, 17.05], [0.0, 10.11, 18.65], [1.91, 7.68, 18.65], [0.04, 5.11, 18.65], [1.86, 2.54, 18.65], [2.0, 9.58, 18.65], [0.04, 7.07, 18.65], [1.76, 4.41, 18.65], [0.0, 2.08, 18.65], [2.79, 5.03, 20.27], [4.7, 2.6, 20.23], [2.84, 0.05, 20.25], [4.65, 7.61, 20.23], [4.79, 4.51, 20.24], [2.83, 2.01, 20.24], [4.58, 9.49, 20.3], [2.8, 7.11, 20.22], [5.58, 10.05, 21.98], [1.89, 7.65, 21.8], [0.02, 5.1, 21.82], [1.83, 2.52, 21.82], [1.99, 9.55, 21.83], [0.02, 7.07, 21.82], [1.75, 4.41, 21.9], [5.58, 2.01, 21.8], [2.78, 5.01, 23.55], [4.65, 2.53, 23.37], [2.79, -0.01, 23.46], [4.63, 7.59, 23.44], [4.74, 4.42, 23.37], [2.8, 1.94, 23.39], [4.53, 9.45, 23.67], [2.8, 7.09, 23.38], [5.41, -0.03, 25.45], [1.78, 7.64, 24.86], [0.05, 5.0, 24.88], [1.76, 2.44, 24.89], [1.75, 9.49, 24.93], [0.1, 6.85, 24.81], [1.71, 4.26, 25.11], [5.58, 1.92, 24.86], [1.52, 2.11, 50.3], [0.26, 1.34, 48.57], [3.01, 1.31, 48.61], [1.63, 0.47, 47.62], [4.44, 0.47, 47.67], [3.05, 9.73, 46.69], [4.42, 2.13, 46.71], [3.04, 9.72, 44.6], [4.43, 2.14, 44.6], [3.04, 9.72, 42.49], [4.43, 2.13, 42.49], [1.64, 0.46, 41.53], [4.43, 0.46, 41.53], [0.24, 1.32, 40.57], [3.04, 1.32, 40.57], [0.24, 1.32, 38.47], [3.04, 1.32, 38.47], [0.24, 1.32, 36.36], [3.04, 1.32, 36.36], [1.64, 0.47, 35.4], [4.43, 0.47, 35.4], [3.04, 9.72, 34.44], [4.43, 2.13, 34.44], [3.04, 9.72, 32.33], [4.43, 2.14, 32.33], [3.04, 9.73, 30.22], [4.44, 2.13, 30.21], [1.62, 0.47, 29.27], [4.44, 0.48, 29.25], [0.23, 1.31, 28.25], [3.04, 1.34, 28.31], [2.51, 0.42, 26.57], [2.92, 9.69, 50.3], [1.66, 8.93, 48.57], [4.41, 8.89, 48.61], [3.03, 8.05, 47.62], [0.24, 8.06, 47.67], [4.45, 7.2, 46.69], [0.23, 9.71, 46.71], [4.43, 7.2, 44.6], [0.24, 9.72, 44.6], [4.43, 7.19, 42.49], [0.24, 9.72, 42.49], [3.04, 8.05, 41.53], [0.24, 8.05, 41.53], [1.64, 8.91, 40.57], [4.44, 8.91, 40.57], [1.64, 8.9, 38.47], [4.43, 8.9, 38.47], [1.64, 8.91, 36.36], [4.43, 8.91, 36.36], [3.04, 8.05, 35.4], [0.24, 8.05, 35.4], [4.44, 7.19, 34.44], [0.24, 9.72, 34.44], [4.43, 7.2, 32.33], [0.24, 9.72, 32.33], [4.44, 7.21, 30.23], [0.23, 9.73, 30.21], [3.02, 8.09, 29.27], [0.25, 8.06, 29.26], [1.64, 8.92, 28.29], [4.42, 8.9, 28.25], [4.63, 7.49, 26.59], [4.32, 7.16, 50.3], [3.06, 6.4, 48.57], [0.22, 6.37, 48.61], [4.43, 5.52, 47.62], [1.64, 5.53, 47.67], [0.25, 4.67, 46.69], [1.63, 7.19, 46.71], [0.24, 4.67, 44.6], [1.64, 7.2, 44.6], [0.24, 4.66, 42.49], [1.64, 7.19, 42.49], [4.44, 5.52, 41.53], [1.64, 5.52, 41.53], [3.04, 6.38, 40.57], [0.24, 6.38, 40.57], [3.04, 6.37, 38.47], [0.24, 6.37, 38.47], [3.04, 6.38, 36.36], [0.24, 6.38, 36.36], [4.44, 5.52, 35.4], [1.64, 5.52, 35.4], [0.24, 4.66, 34.44], [1.64, 7.19, 34.44], [0.24, 4.67, 32.33], [1.64, 7.2, 32.33], [0.24, 4.67, 30.24], [1.64, 7.23, 30.23], [4.45, 5.54, 29.29], [1.63, 5.53, 29.3], [3.06, 6.4, 28.34], [0.24, 6.38, 28.32], [2.52, 5.43, 26.6], [0.13, 4.63, 50.3], [4.46, 3.87, 48.57], [1.61, 3.84, 48.61], [0.24, 3.0, 47.62], [3.04, 3.0, 47.67], [1.65, 2.14, 46.69], [3.02, 4.66, 46.71], [1.64, 2.14, 44.6], [3.04, 4.67, 44.6], [1.64, 2.13, 42.49], [3.04, 4.66, 42.49], [0.24, 2.99, 41.53], [3.04, 2.99, 41.53], [4.43, 3.85, 40.57], [1.64, 3.85, 40.57], [4.43, 3.84, 38.47], [1.64, 3.84, 38.47], [4.43, 3.85, 36.36], [1.64, 3.85, 36.36], [0.24, 2.99, 35.4], [3.04, 2.99, 35.4], [1.64, 2.13, 34.44], [3.04, 4.66, 34.44], [1.64, 2.14, 32.33], [3.04, 4.67, 32.33], [1.63, 2.15, 30.22], [3.04, 4.66, 30.24], [0.25, 3.0, 29.27], [3.02, 3.02, 29.27], [4.42, 3.88, 28.33], [1.65, 3.87, 28.32], [4.85, 3.01, 26.52]], "largest_force_eV_per_A": 0.029}, "notes_on_the_results": {"warnings": ["Alone, the slab of AgCoO₂ has states deep in its gap, as a face that isn't fully reconstructed does. Its bare levels, the dipole and the work may therefore be far from a real surface's, and so may the line-up where the crystals hardly bond.", "The joined cell has rearranged, moving an atom of Ag in AgCoO₂ by 3.3 Å, and another search could end elsewhere.", "Alone, the slab of AgCoO₂ has rearranged, moving an atom of Ag by 3.6 Å. Its bare levels are that slab's, and the work is measured against it.", "The joined cell is the search's own, and wasn't started again from the lower bare film, so it may not be the lowest. A lower one would have a higher work, and could have another line-up and dipole.", "The comparison with measurements had each search's own bare slabs and joined cell, so it doesn't test a work that is found this way."]}, "run_times": ["structure search with the learned potential PET-MAD and D3 (224 atoms): 554 s on 16 vCPUs (AMD EPYC).", "r²SCAN+rVV10 potentials and edges of a bulk crystal in our DFT code, 2 runs (8 atoms): 4 s each on 16 vCPUs (AMD EPYC).", "HSE06 band edges of a bulk crystal in our DFT code, 2 runs (8 atoms): 8 to 9 s each on 16 vCPUs (AMD EPYC).", "r²SCAN+rVV10 relaxation of a slab in our DFT code, 3 runs (96 to 224 atoms): 75 to 1,242 s each on 16 vCPUs (Intel Xeon).", "r²SCAN+rVV10 single point of a slab in our DFT code, 3 runs (96 to 224 atoms): 20 to 265 s each on 16 vCPUs (AMD EPYC, Intel Xeon).", "r²SCAN+rVV10 relaxation of the film that starts from the table's slab in our DFT code (128 atoms): 489 s on 16 vCPUs (Intel Xeon).", "r²SCAN+rVV10 single point of the film that starts from the table's slab in our DFT code (128 atoms): 167 s on 16 vCPUs (Intel Xeon).", "HSE06 band edges of ScAl₃N₄, at listed points and over the zone, in our DFT code (8 atoms): 13 s on 16 vCPUs (AMD EPYC).", "HSE06 band edges of AgCoO₂, at listed points and over the zone, in our DFT code (8 atoms): 13 s on 16 vCPUs (Intel Xeon)."]}